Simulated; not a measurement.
{"material": "P6₃/mmc AuSn(10-10) on P6₃/mmc SrIn₂P₂(0001)", "family": "metals on semiconductors and insulators", "design": {"substrate": "SrIn2P2", "film": "AuSn", "fit": 1}, "method": "One abrupt interface between two stoichiometric slabs in vacuum, at 0 K, with the film strained to the substrate. Indices are on the axes of each space group's standard setting. Each crystal was relaxed beforehand in r²SCAN+rVV10 in VASP. The learned potential PET-MAD ranked its faces and endings, and with D3 chose the arrangement, and but for magnetic metals and some other magnets set the film's thinning and inner displacements and each slab's far face, which DFT holds as they are. r²SCAN+rVV10 in our DFT code (PAW, 480 eV, dipole correction) relaxed up to 6 Å on each side of the interface, and the same atoms of each slab alone, for up to three pairs of endings. The values are those of the pair with the highest work of separation less the cost of its two cuts, which is the potential's less what the bare slabs gain in DFT. Band edges are those of the unstrained bulk crystals in HSE06, plus any spin–orbit shift from r²SCAN in VASP, lined up by the atoms' potentials in each slab's middle, and followed to the interface along any field there.", "check_against_measurements": {"summary": "The barriers were compared with published measurements on 249 pairs, whatever face was measured and with a pair's two barriers related by its measured gap, and were 0.45 eV off for electrons and 0.53 for holes (root mean square), with the largest misses on wide gaps. Their differences between two substrates under one metal beat predicting none, though for electrons only narrowly without the gaps of over 5 eV, but those between two metals on one substrate didn't: they were 0.44 eV off against 0.38, though 70% of those measured at 0.2 eV or more had the right sign. The works were compared with those of 62 pairs, mostly from liquid drops on ceramics or glass and then raised by 28% (the median by which the solid metals' calculated surface energies exceed their liquids' measured surface tensions), and were 0.76 J/m² too high on average, most of all on nitrides, SiC and diamond, and their differences were worse than predicting none (1.04 against 0.54 J/m²). The dipole is unchecked. Where two metals' barriers were calculated to differ by 0.65 eV or more, the measured difference was typically a third of that, so a ranking of metals is the calculation's, and may not hold in real contacts. The 25 electron barriers that were calculated at 0.6 eV or less, with 1.5 eV or more for holes, were 0.5 eV too low on average. About a fifth of the library was added after this comparison: most of its magnets, ordered alloys and semimetals, every crystal of over 24 atoms, and those with Pr, Nd or a noble gas. Eleven electron barriers with those metals, seven of them Cr's, were then 0.77 eV off, or 0.43 without Cr on BN, which was 2.2 eV too low. Three more were stopped unfinished.", "properties": {"electron barrier": {"bar": "missed, with an error in a change of substrate of 0.63 eV, against a bar of 0.40 and 1.31 for predicting no change", "least_change_taken_as_resolved": "0.65 eV"}, "hole barrier": {"bar": "missed, with an error in a change of substrate of 0.80 eV, against a bar of 0.40 and 1.71 for predicting no change", "least_change_taken_as_resolved": "0.8 eV"}}, "failed": {"a barrier's change between two metals on one substrate": "an error of 0.44 eV, against a bar of 0.40 and 0.38 for predicting no change", "work of separation": "an error in a change of 1.04 J/m², against a bar of 0.45 and 0.54 for predicting no change"}}, "known_limit": "Against measurements of liquid metals on crystals with a gap, this method's works of separation did worse than predicting no change. They are those of ideal, clean faces, and can be many times the measured ones, above all on diamond, SiC and nitrides.", "warnings": ["Nothing tests how far the two crystals would react in time, or whether this interface could be grown. Other faces, endings or oxygen contents can give very different values."], "caution": "Some of these results are doubtful; see the notes after them.", "substrate": {"formula": "SrIn2P2", "space_group": "P6_3/mmc", "lattice_lengths_A": [4.108, 4.108, 17.88], "face": "(0001)", "cells_in_the_ending": 1, "outer_planes_before_relaxing": "In, P at 1.1 Å", "on_the_relaxed_bare_face": "each element's outermost atom lies at a depth of 0.0 Å for In, 1.6 Å for P and 3.7 Å for Sr", "hse06_gap_eV": 1.0, "r2scan_rvv10_gap_without_spin_orbit_coupling_eV": 0.78, "spin_orbit_coupling_included": true, "bare_ionisation_energy_eV": 4.66, "bare_electron_affinity_eV": 3.65}, "film": {"formula": "AuSn", "space_group": "P6_3/mmc", "lattice_lengths_A": [4.334, 4.334, 5.586], "face": "(10-10)", "cells_in_the_ending": 1, "outer_planes_before_relaxing": "Sn, Au₂ at 1.3 Å, Sn at 2.5 Å", "on_the_relaxed_bare_face": "each element's outermost atom lies at a depth of 0.0 Å for Sn and 1.1 Å for Au", "note": "The lattice lengths are the unstrained crystal's, and the bare levels the strained film's.", "bare_work_function_eV": 4.33}, "fit": "4 cells of AuSn(10-10) on 7 of SrIn₂P₂(0001), with [1-213] along [1-100], in 102.3 Å² and 169 atoms; the film is strained by +5.0% and +0.6% in the plane and −3.4% along its normal", "values": {"electron_barrier_eV": 0.88, "hole_barrier_eV": 0.12, "work_of_separation_J_per_m2": 1.43, "shortest_distance_across_A": 2.75, "interface_dipole_eV": -0.21}, "standard_errors": {"electron_barrier_eV": 0.2, "hole_barrier_eV": 0.2, "interface_dipole_eV": 0.2}, "definitions": {"electron_barrier_eV": "The substrate's conduction edge less the Fermi level.", "hole_barrier_eV": "The Fermi level less the substrate's valence edge.", "work_of_separation_J_per_m2": "The energy to part the interface into two relaxed slabs, with the film still strained.", "shortest_distance_across_A": "The shortest distance between an atom of the substrate and one of the film.", "interface_dipole_eV": "How far joining raises the film's levels against the substrate's, from where a common vacuum level puts them.", "standard_errors": "Rough allowances for tied endings, a field in a slab, charge in r²SCAN's bands or a semimetal's gap on the k-mesh. They aren't statistical, and leave out the method's own error."}, "search": ["the learned potential PET-MAD, with D3's dispersion, relaxed 32 placings, and has a work of separation of 1.48 J/m² for this one", "SrIn₂P₂ ends, before relaxing and in one cell of its face, in In, P at 1.1 Å", "AuSn ends, before relaxing and in one cell of its face, in Sn, Au₂ at 1.3 Å, Sn at 2.5 Å"], "other_endings": [], "bonding": "shortest distance across 2.75 Å (Au–In, the film's atom first); contacts within 1.17 times their covalent radii and 0.7 Å of both atoms' shortest: Au–In 2.9 per nm² at 2.75–2.84 Å, Sn–In 4.9 per nm² at 2.79–3.16 Å", "structure": {"cell_A": [[0.0, 7.115, 0.0], [-14.377, -3.557, 0.0], [0.0, 0.0, 53.76]], "symbols": "In P Sr P In In P Sr P In In P Sr P In In P Sr P In In P Sr P In In P Sr P In In P Sr P In In P Sr P In In P Sr P In In P Sr P In In P Sr P In In P Sr P In In P Sr P In In P Sr P In In P Sr P In In P Sr P In In P Sr P In In P Sr P In In P Sr P In In P Sr P In In P Sr P In Sn Au Au Sn Sn Au Au Sn Sn Au Au Sn Sn Au Au Sn Sn Au Au Sn Sn Au Au Sn Sn Au Au Sn Sn Au Au Sn Sn Au Au Sn Sn Au Au Sn Sn Au Au Sn Sn Au Au Sn Sn Au Au Sn Sn Au Au Sn Sn Au Au Sn Sn Au Au Sn", "substrate_atoms": 105, "positions_from_the_learned_potential_A": [[-10.27, 1.19, 7.31], [-12.32, 2.37, 8.52], [-12.32, 0.0, 10.45], [-10.27, 1.19, 12.43], [-12.32, 2.37, 13.56], [-12.32, 2.37, 16.34], [-10.27, 1.19, 17.48], [-12.32, -0.0, 19.42], [-12.32, 2.37, 21.37], [-10.27, 1.19, 22.5], [-10.27, 1.19, 25.28], [-12.32, 2.37, 26.42], [-12.33, -0.02, 28.39], [-10.27, 1.16, 30.34], [-12.36, 2.33, 31.34], [-6.16, 1.19, 7.31], [-8.22, 2.37, 8.52], [-8.21, 0.0, 10.45], [-6.16, 1.19, 12.43], [-8.22, 2.37, 13.56], [-8.22, 2.37, 16.34], [-6.16, 1.19, 17.48], [-8.22, 0.0, 19.42], [-8.22, 2.37, 21.37], [-6.16, 1.19, 22.5], [-6.16, 1.19, 25.28], [-8.22, 2.37, 26.42], [-8.23, 0.03, 28.35], [-6.2, 1.26, 30.33], [-8.25, 2.47, 31.53], [-8.22, 4.74, 7.31], [-10.27, -1.18, 8.52], [-10.27, 3.56, 10.45], [-8.22, 4.74, 12.43], [-10.27, -1.19, 13.56], [-10.27, -1.19, 16.34], [-8.22, 4.74, 17.48], [-10.27, 3.56, 19.42], [-10.27, -1.19, 21.37], [-8.22, 4.74, 22.5], [-8.22, 4.74, 25.28], [-10.27, -1.19, 26.42], [-10.28, 3.56, 28.39], [-8.21, 4.79, 30.21], [-10.14, -1.14, 31.62], [-2.05, 1.19, 7.31], [-4.11, 2.37, 8.52], [-4.11, 0.0, 10.45], [-2.05, 1.19, 12.43], [-4.11, 2.37, 13.56], [-4.11, 2.37, 16.34], [-2.05, 1.19, 17.48], [-4.11, 0.0, 19.42], [-4.11, 2.37, 21.37], [-2.05, 1.19, 22.5], [-2.05, 1.19, 25.28], [-4.11, 2.37, 26.42], [-4.09, 0.01, 28.37], [-2.01, 1.08, 30.37], [-4.1, 2.36, 31.36], [-4.11, 4.74, 7.31], [-6.16, -1.18, 8.52], [-6.16, 3.56, 10.45], [-4.11, 4.74, 12.43], [-6.16, -1.19, 13.56], [-6.16, -1.19, 16.34], [-4.11, 4.74, 17.48], [-6.16, 3.56, 19.42], [-6.16, -1.19, 21.37], [-4.11, 4.74, 22.5], [-4.11, 4.74, 25.28], [-6.16, -1.19, 26.42], [-6.16, 3.58, 28.35], [-4.08, 4.76, 30.3], [-6.16, -1.18, 31.29], [-12.32, -2.37, 7.31], [0.0, 2.37, 8.52], [-14.38, -3.56, 10.45], [-12.32, -2.37, 12.43], [0.0, 2.37, 13.56], [0.0, 2.37, 16.34], [-12.32, -2.37, 17.48], [0.0, 0.0, 19.42], [0.0, 2.37, 21.37], [-12.32, -2.37, 22.5], [-12.32, -2.37, 25.28], [0.0, 2.37, 26.42], [-14.36, 3.54, 28.4], [-12.27, -2.34, 30.46], [-0.0, 2.35, 31.6], [-0.0, 4.74, 7.31], [-2.05, 5.93, 8.52], [-2.05, 3.56, 10.45], [0.0, 4.74, 12.43], [-2.05, 5.93, 13.56], [-2.05, 5.93, 16.34], [0.0, 4.74, 17.48], [-2.05, 3.56, 19.42], [-2.05, 5.93, 21.37], [0.0, 4.74, 22.5], [0.0, 4.74, 25.28], [-2.05, 5.93, 26.42], [-2.06, 3.52, 28.36], [-0.06, 4.67, 30.25], [-2.05, 5.84, 31.64], [-10.02, 0.6, 46.45], [-10.9, -1.85, 45.41], [-12.74, 0.37, 45.41], [-1.04, 3.71, 44.43], [-11.83, -0.74, 42.94], [-9.13, -0.52, 41.89], [-10.93, 1.7, 41.89], [-13.63, 1.48, 40.75], [-10.03, 0.59, 39.41], [-10.95, -1.83, 38.32], [-12.79, 0.35, 38.27], [-1.0, 3.72, 36.91], [-11.89, -0.76, 35.8], [-9.29, -0.66, 34.29], [-10.85, 1.62, 34.97], [-13.44, 1.49, 33.81], [-13.62, -2.07, 46.45], [-0.12, 6.16, 45.41], [-1.96, 1.26, 45.41], [-4.63, 1.04, 44.43], [-1.04, 0.15, 42.94], [-12.73, 3.92, 41.89], [-0.14, 2.59, 41.89], [-2.84, 2.37, 40.75], [-13.63, -2.08, 39.41], [-0.18, 6.13, 38.26], [-1.87, 1.29, 38.26], [-4.59, 1.01, 37.31], [-1.0, 0.23, 35.73], [-12.66, 3.91, 34.89], [-0.12, 2.54, 34.33], [-2.93, 2.5, 33.89], [-2.84, 5.93, 46.45], [-3.71, 3.49, 45.41], [-5.55, 5.7, 45.41], [-8.23, -1.63, 44.43], [-4.64, 4.59, 42.94], [-1.94, 4.81, 41.89], [-3.74, -0.08, 41.89], [-6.44, -0.3, 40.75], [-2.84, 5.93, 39.41], [-3.67, 3.49, 38.26], [-5.52, 5.65, 38.32], [-8.34, -1.59, 37.2], [-4.49, 4.54, 35.76], [-1.83, 5.06, 34.27], [-3.71, -0.05, 34.83], [-6.44, -0.47, 33.95], [-6.43, 3.26, 46.45], [-7.3, 0.82, 45.41], [-9.14, 3.03, 45.41], [-11.82, 2.82, 44.43], [-8.23, 1.93, 42.94], [-5.54, 2.15, 41.89], [-7.33, 4.37, 41.89], [-10.03, 4.15, 40.75], [-6.44, 3.26, 39.41], [-7.31, 0.78, 38.3], [-9.1, 3.02, 38.33], [-11.82, 2.81, 37.34], [-8.2, 1.68, 35.81], [-5.6, 2.05, 34.75], [-7.23, 4.26, 35.02], [-9.65, 3.75, 33.74]], "relaxed_positions_A": [[-10.27, 1.19, 7.31], [-12.32, 2.37, 8.52], [-12.32, 0.0, 10.45], [-10.27, 1.19, 12.43], [-12.32, 2.37, 13.56], [-12.32, 2.37, 16.34], [-10.27, 1.19, 17.48], [-12.32, 0.0, 19.42], [-12.32, 2.37, 21.37], [-10.27, 1.19, 22.5], [-10.27, 1.19, 25.28], [-12.32, 2.37, 26.42], [-12.33, -0.03, 28.38], [-10.26, 1.18, 30.32], [-12.36, 2.33, 31.32], [-6.16, 1.19, 7.31], [-8.22, 2.37, 8.52], [-8.21, 0.0, 10.45], [-6.16, 1.19, 12.43], [-8.22, 2.37, 13.56], [-8.22, 2.37, 16.34], [-6.16, 1.19, 17.48], [-8.22, 0.0, 19.42], [-8.22, 2.37, 21.37], [-6.16, 1.19, 22.5], [-6.16, 1.19, 25.28], [-8.22, 2.37, 26.42], [-8.22, 0.04, 28.33], [-6.19, 1.26, 30.32], [-8.24, 2.48, 31.49], [-8.22, 4.74, 7.31], [-10.27, -1.18, 8.52], [-10.27, 3.56, 10.45], [-8.22, 4.74, 12.43], [-10.27, -1.19, 13.56], [-10.27, -1.19, 16.34], [-8.22, 4.74, 17.48], [-10.27, 3.56, 19.42], [-10.27, -1.19, 21.37], [-8.22, 4.74, 22.5], [-8.22, 4.74, 25.28], [-10.27, -1.19, 26.42], [-10.27, 3.57, 28.37], [-8.2, 4.8, 30.2], [-10.12, -1.1, 31.61], [-2.05, 1.19, 7.31], [-4.11, 2.37, 8.52], [-4.11, 0.0, 10.45], [-2.05, 1.19, 12.43], [-4.11, 2.37, 13.56], [-4.11, 2.37, 16.34], [-2.05, 1.19, 17.48], [-4.11, 0.0, 19.42], [-4.11, 2.37, 21.37], [-2.05, 1.19, 22.5], [-2.05, 1.19, 25.28], [-4.11, 2.37, 26.42], [-4.08, 0.01, 28.37], [-2.0, 1.09, 30.36], [-4.09, 2.37, 31.35], [-4.11, 4.74, 7.31], [-6.16, -1.18, 8.52], [-6.16, 3.56, 10.45], [-4.11, 4.74, 12.43], [-6.16, -1.19, 13.56], [-6.16, -1.19, 16.34], [-4.11, 4.74, 17.48], [-6.16, 3.56, 19.42], [-6.16, -1.19, 21.37], [-4.11, 4.74, 22.5], [-4.11, 4.74, 25.28], [-6.16, -1.19, 26.42], [-6.16, 3.58, 28.33], [-4.07, 4.76, 30.3], [-6.15, -1.19, 31.28], [-12.32, -2.37, 7.31], [0.0, 2.37, 8.52], [-14.38, -3.56, 10.45], [-12.32, -2.37, 12.43], [0.0, 2.37, 13.56], [0.0, 2.37, 16.34], [-12.32, -2.37, 17.48], [0.0, 0.0, 19.42], [0.0, 2.37, 21.37], [-12.32, -2.37, 22.5], [-12.32, -2.37, 25.28], [0.0, 2.37, 26.42], [-14.36, 3.54, 28.39], [-12.25, -2.34, 30.47], [0.02, 2.35, 31.58], [-0.0, 4.74, 7.31], [-2.05, 5.93, 8.52], [-2.05, 3.56, 10.45], [0.0, 4.74, 12.43], [-2.05, 5.93, 13.56], [-2.05, 5.93, 16.34], [0.0, 4.74, 17.48], [-2.05, 3.56, 19.42], [-2.05, 5.93, 21.37], [0.0, 4.74, 22.5], [0.0, 4.74, 25.28], [-2.05, 5.93, 26.42], [-2.06, 3.52, 28.36], [-0.06, 4.68, 30.23], [-2.03, 5.85, 31.64], [-10.03, 0.59, 46.45], [-10.9, -1.85, 45.41], [-12.74, 0.36, 45.41], [-1.04, 3.71, 44.43], [-11.83, -0.75, 42.94], [-9.14, -0.53, 41.89], [-10.93, 1.7, 41.89], [-13.63, 1.48, 40.75], [-10.04, 0.59, 39.41], [-10.96, -1.83, 38.33], [-12.83, 0.33, 38.24], [-1.0, 3.71, 36.87], [-11.89, -0.8, 35.8], [-9.31, -0.7, 34.3], [-10.89, 1.58, 34.96], [-13.46, 1.47, 33.8], [-13.62, -2.08, 46.45], [-0.12, 6.15, 45.41], [-1.96, 1.25, 45.41], [-4.64, 1.04, 44.43], [-1.05, 0.14, 42.94], [-12.73, 3.92, 41.89], [-0.15, 2.59, 41.89], [-2.85, 2.37, 40.75], [-13.63, -2.08, 39.41], [-0.2, 6.14, 38.24], [-1.87, 1.32, 38.27], [-4.6, 1.02, 37.32], [-1.01, 0.25, 35.77], [-12.67, 3.88, 34.9], [-0.11, 2.51, 34.31], [-2.93, 2.48, 33.93], [-2.84, 5.93, 46.45], [-3.72, 3.49, 45.41], [-5.55, 5.7, 45.41], [-8.23, -1.63, 44.43], [-4.64, 4.59, 42.94], [-1.95, 4.81, 41.89], [-3.74, -0.08, 41.89], [-6.44, -0.3, 40.75], [-2.85, 5.92, 39.41], [-3.67, 3.51, 38.24], [-5.55, 5.64, 38.28], [-8.39, -1.54, 37.13], [-4.54, 4.53, 35.75], [-1.83, 5.09, 34.3], [-3.73, -0.08, 34.85], [-6.46, -0.48, 33.96], [-6.43, 3.26, 46.45], [-7.31, 0.82, 45.41], [-9.15, 3.03, 45.41], [-11.83, 2.82, 44.43], [-8.24, 1.92, 42.94], [-5.54, 2.14, 41.89], [-7.34, 4.37, 41.89], [-10.04, 4.14, 40.75], [-6.44, 3.26, 39.41], [-7.32, 0.78, 38.3], [-9.1, 3.03, 38.26], [-11.83, 2.78, 37.32], [-8.22, 1.65, 35.79], [-5.6, 2.02, 34.83], [-7.27, 4.23, 35.03], [-9.67, 3.71, 33.71]], "largest_force_eV_per_A": 0.015}, "notes_on_the_results": {"warnings": ["Alone, the slab of SrIn₂P₂ has states deep in its gap, as a face that isn't fully reconstructed does. Its bare levels, the dipole and the work may therefore be far from a real surface's, and so may the line-up where the crystals hardly bond.", "The Fermi level has reached r²SCAN's own valence band, whose carriers hold it back, so the barriers are less sure. The edges are read just behind the relaxed atoms."]}, "run_times": ["structure search with the learned potential PET-MAD and D3 (169 atoms): 259 s on 16 vCPUs (AMD EPYC).", "r²SCAN+rVV10 potentials and edges of a bulk crystal in our DFT code (10 atoms): 7 s on 16 vCPUs (Intel Xeon).", "HSE06 band edges of a bulk crystal in our DFT code (10 atoms): 7 s on 16 vCPUs (AMD EPYC).", "r²SCAN+rVV10 relaxation of a slab in our DFT code, 3 runs (64 to 169 atoms): 42 to 862 s each on 16 vCPUs (AMD EPYC, Intel Xeon).", "r²SCAN+rVV10 single point of a slab in our DFT code (169 atoms): 339 s on 60 vCPUs (Intel Xeon).", "r²SCAN+rVV10 single point of a slab in our DFT code, 2 runs (64 to 105 atoms): 115 to 222 s each on 16 vCPUs (AMD EPYC)."]}